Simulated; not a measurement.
{"series": "Adsorption of N on F-ended (0001) faces of semiconductors", "what_changes": "the compound", "about": "These values are gathered from the members' own records, and the series may have further members that aren't given here. A pair of members is compared in the methods that have both. The methods disagree on it if two put it in opposite orders, each by more than any stated margin, and it's otherwise too close to tell if one is within that margin. Signs are counted likewise. A percentage is null where the mean size is within the margin. Agreement between methods doesn't show that they're right.", "quantities": [{"quantity": "adsorption energy, in eV", "methods_and_checks": ["Plane-wave PAW DFT, with one adsorbate in a periodic slab's cell. A learned potential proposed the poses, r²SCAN+rVV10 relaxed the best, and the other functionals took its lowest structure, which they relaxed again on metals and left as it was elsewhere, so another form may be lower in them. Each value is for the lowest structure found in which the adsorbate stays whole, counted from the clean slab and the free adsorbate, and is negative for binding. A member that reacted in every start, or in effect in its lowest structure, is missing. Reactions weren't searched for and no barrier was calculated, so a member with no remark on a lower product may be only metastable too. Members can also differ in their cell, as each one's coverage shows, and unlike surfaces in their slab's thickness and in how fully they're ended."], "members": [{"member": "AlN(0001), with three F for every four top Al atoms", "note": "1.0 per nm²; N bonded to the surface's Al at 1.89 Å, with 1 Al–N bond of the slab opened, reaching below the outermost atoms; its class is unchecked against measurements", "r²SCAN+rVV10": -2.51, "rev-vdW-DF2": -2.69, "RPBE-D3": -2.36, "HSE06-D3": -2.46, "ωB97M-V": -2.36}, {"member": "GaN(0001), with three F for every four top Ga atoms", "note": "1.0 per nm²; N bonded to the surface's N at 1.36 Å, with 2 Ga–N bonds of the slab opened, reaching below the outermost atoms; its class is unchecked against measurements", "r²SCAN+rVV10": -2.07, "rev-vdW-DF2": -2.24, "RPBE-D3": -1.96, "HSE06-D3": -2.08, "ωB97M-V": -1.89}, {"member": "fluorinated wurtzite ZnO(0001), with 5.6 bridging F per nm²", "note": "0.9 per nm²; N bonded to the surface's Zn at 1.92 Å, with 2 Zn–O bonds of the slab opened, reaching below the outermost atoms; its class is unchecked against measurements", "r²SCAN+rVV10": -1.79, "rev-vdW-DF2": -2.0, "RPBE-D3": -1.7, "HSE06-D3": -1.77, "ωB97M-V": -1.57}], "agreement": {"margin": 0.05, "all methods": {"on_each_member's_sign": {"agree": 3, "disagree": 0}, "on_each_pair's_order": {"agree": 3, "disagree": 0}}, "rev-vdW-DF2 against r²SCAN+rVV10": {"on_each_member's_sign": {"agree": 3, "disagree": 0}, "on_each_pair's_order": {"agree": 3, "disagree": 0}, "mean_difference": -0.187, "mean_absolute_difference_as_percent_of_the_mean_size": 8.8, "mean_absolute_difference_in_changes_between_members_as_percent_of_their_mean_size": 5.6}, "RPBE-D3 against r²SCAN+rVV10": {"on_each_member's_sign": {"agree": 3, "disagree": 0}, "on_each_pair's_order": {"agree": 3, "disagree": 0}, "mean_difference": 0.117, "mean_absolute_difference_as_percent_of_the_mean_size": 5.5, "mean_absolute_difference_in_changes_between_members_as_percent_of_their_mean_size": 8.3}, "HSE06-D3 against r²SCAN+rVV10": {"on_each_member's_sign": {"agree": 3, "disagree": 0}, "on_each_pair's_order": {"agree": 3, "disagree": 0}, "mean_difference": 0.02, "mean_absolute_difference_as_percent_of_the_mean_size": 1.3, "mean_absolute_difference_in_changes_between_members_as_percent_of_their_mean_size": 8.3}, "ωB97M-V against r²SCAN+rVV10": {"on_each_member's_sign": {"agree": 3, "disagree": 0}, "on_each_pair's_order": {"agree": 3, "disagree": 0}, "mean_difference": 0.183, "mean_absolute_difference_as_percent_of_the_mean_size": 8.6, "mean_absolute_difference_in_changes_between_members_as_percent_of_their_mean_size": 9.7}}}]}